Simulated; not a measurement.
{"series": "Core-level shifts of F in litharge-type SnO", "what_changes": "its site, its partner and the charge", "about": "These values are gathered from the members' own records, and the series may have further members that aren't given here. A pair of members is compared in the methods that have both. The methods disagree on it if two put it in opposite orders, each by more than any stated margin, and it's otherwise too close to tell if one is within that margin. Signs are counted likewise. A percentage is null where the mean size is within the margin. Agreement between methods doesn't show that they're right.", "quantities": [{"quantity": "its F 1s shift, against the line of F_O(+1) in the same crystal, in eV", "methods_and_checks": ["Each is a ΔSCF shift in VASP, with a whole core hole, on r²SCAN's structure in a cell of 120 sites, and is positive for a higher binding energy. A small v is a vacancy. This method missed its lab check: r²SCAN's shifts of hosts' atoms were a mean 56% off those measured for the same bonds at surfaces, at interfaces and in films, mostly too large at charged defects and too small at neutral ones, and its shifts of guests were 89% off. That of Si–H in silicon had the wrong sign, and no metal's line was checked."], "members": [{"member": "F_O–H_i(+2)", "note": "The F has 4 Sn at 2.26 to 2.48 Å and 4 O at 2.51 to 2.72 Å.", "r²SCAN": -0.1, "HSE06": -0.1, "PBEsol": -0.09}, {"member": "F_O–H_i(0)", "note": "The F has 2 Sn at 2.15 Å and 2 O at 2.78 Å.", "r²SCAN": -0.9, "HSE06": -0.9, "PBEsol": -0.84}, {"member": "F_O–In_Sn(0)", "note": "The F has 3 Sn at 2.32 to 2.36 Å, 1 In at 2.51 Å and 4 O at 2.62 to 2.71 Å.", "r²SCAN": -0.38, "HSE06": -0.38, "PBEsol": -0.37}, {"member": "F_O–K_Sn(0)", "note": "The F has 3 Sn at 2.31 to 2.37 Å, 1 K at 2.53 Å and 4 O at 2.61 to 2.83 Å.", "r²SCAN": -0.44, "HSE06": -0.44, "PBEsol": -0.41}, {"member": "F_O–N_O(0)", "note": "The F has 4 Sn at 2.30 to 2.44 Å, 3 O at 2.57 to 2.64 Å and 1 N at 2.75 Å.", "r²SCAN": -0.25, "HSE06": -0.24, "PBEsol": -0.23}, {"member": "F_O–Na_Sn(0)", "note": "The F has 1 Na at 2.22 Å, 3 Sn at 2.33 to 2.39 Å and 4 O at 2.62 to 2.77 Å.", "r²SCAN": -0.36, "HSE06": -0.36, "PBEsol": -0.34}, {"member": "F_O–v_O(+1)", "note": "The F has 4 Sn at 2.30 to 2.44 Å and 3 O at 2.57 to 2.62 Å.", "r²SCAN": -0.14, "HSE06": -0.14, "PBEsol": -0.1}, {"member": "F_O–v_Sn(-1)", "note": "The F has 3 Sn at 2.27 to 2.34 Å and 4 O at 2.62 to 2.86 Å.", "r²SCAN": -0.81, "HSE06": -0.8, "PBEsol": -0.77}], "agreement": {"margin": 0.1, "all methods": {"on_each_member's_sign": {"agree": 6, "disagree": 0, "too_close_to_tell": 2}, "on_each_pair's_order": {"agree": 22, "disagree": 0, "too_close_to_tell": 6}}, "HSE06 against r²SCAN": {"on_each_member's_sign": {"agree": 7, "disagree": 0, "too_close_to_tell": 1}, "on_each_pair's_order": {"agree": 22, "disagree": 0, "too_close_to_tell": 6}, "mean_difference": 0.0025, "mean_absolute_difference_as_percent_of_the_mean_size": 0.6, "mean_absolute_difference_in_changes_between_members_as_percent_of_their_mean_size": 1.3}, "PBEsol against r²SCAN": {"on_each_member's_sign": {"agree": 6, "disagree": 0, "too_close_to_tell": 2}, "on_each_pair's_order": {"agree": 23, "disagree": 0, "too_close_to_tell": 5}, "mean_difference": 0.0288, "mean_absolute_difference_as_percent_of_the_mean_size": 6.8, "mean_absolute_difference_in_changes_between_members_as_percent_of_their_mean_size": 6.0}}}]}